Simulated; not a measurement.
{"material": "amorphous Si₈₅Y₁₅ oxide", "family": "silicate, aluminate and oxynitride glasses", "design": {"Al": 0, "Mg": 0, "Sr": 0, "La": 0, "Y": 15, "Sc": 0, "Ta": 0, "Ti": 0, "nitrogen": 0}, "nominal_atomic_percent": {"Si": 29.06, "Y": 5.13, "O": 65.81}, "method": "One small cell of this glass, which a learned potential quenched from the melt. r²SCAN in the DFT code relaxed the atoms without spin, in a cell whose volume the potential had set, and HSE06 was run on the result. A gap lies between a cell's highest filled and lowest empty levels at Γ, so tail and defect states count. The formation energy is from the elements' crystals and O₂ and N₂ molecules, with no correction. The quench is many orders of magnitude faster than any real melt's, and the glass has no hydrogen or pores, so a deposited film may be denser or lighter. This composition may crystallise or unmix when it is really melted.", "check_against_measurements": "None of these values has been checked against measurements.", "atoms_in_the_cell": {"O": 52, "Si": 23, "Y": 4}, "shows_crystalline_order": false, "formation_energy_ev_per_atom": -3.032, "r2scan_gap_ev": 4.866, "hse06_gap_ev": 5.951, "relaxation": {"converged": true, "steps": 6, "energy_change_ev": -0.129, "largest_force_left_ev_per_angstrom": 0.037}, "structure_from_the_learned_potential": {"cubic_cell_side_angstrom": 10.617, "positions_angstrom": {"O": [[4.512, 7.45, 1.761], [5.894, 3.345, 4.556], [1.333, 3.391, 7.868], [5.662, 8.91, 3.661], [5.21, 5.126, 2.846], [7.926, 1.687, 3.939], [7.641, 8.691, 5.862], [0.595, 1.346, 10.347], [7.267, 2.487, 8.938], [6.255, 0.81, 5.446], [1.435, 7.398, 4.682], [4.087, 5.148, 0.601], [5.895, 7.159, 8.129], [7.645, 2.94, 6.399], [4.797, 9.24, 9.501], [3.782, 6.709, 5.588], [1.07, 1.186, 6.481], [1.832, 2.777, 4.458], [8.472, 1.946, 1.317], [2.775, 5.093, 9.064], [0.193, 5.639, 8.821], [8.462, 4.789, 8.28], [0.261, 7.155, 2.447], [8.991, 7.354, 7.708], [6.842, 8.116, 10.558], [5.137, 1.402, 7.674], [2.658, 2.994, 0.126], [9.178, 9.472, 10.265], [8.978, 6.735, 10.257], [9.535, 9.922, 7.162], [2.165, 1.115, 1.922], [3.034, 9.302, 2.864], [9.693, 9.103, 4.081], [0.563, 5.074, 3.992], [7.214, 9.398, 8.345], [1.662, 5.663, 6.675], [1.912, 8.301, 6.959], [0.514, 9.707, 2.038], [8.648, 8.379, 1.869], [3.108, 0.409, 10.267], [2.634, 5.919, 2.683], [7.701, 4.094, 2.902], [5.664, 1.048, 10.224], [1.536, 0.16, 4.278], [6.8, 5.924, 4.779], [10.092, 2.88, 3.177], [4.818, 9.509, 6.468], [4.981, 10.046, 1.405], [4.834, 3.441, 9.319], [3.653, 1.17, 5.582], [10.309, 3.311, 5.782], [9.581, 2.309, 8.031]], "Si": [[1.846, 10.369, 2.691], [10.104, 8.563, 2.609], [1.495, 4.998, 8.117], [6.44, 4.731, 3.8], [0.383, 3.535, 4.318], [5.664, 2.105, 9.016], [8.215, 3.255, 7.866], [3.583, 4.143, 10.091], [4.6, 10.465, 10.511], [4.576, 8.893, 2.473], [2.136, 1.395, 5.2], [0.275, 2.514, 7.066], [2.323, 7.035, 6.079], [1.286, 6.366, 3.411], [8.436, 8.183, 0.221], [8.539, 2.698, 2.714], [4.899, 0.439, 6.374], [6.124, 8.392, 9.101], [4.114, 5.913, 1.999], [8.362, 8.844, 7.318], [2.065, 1.491, 0.31], [9.276, 6.148, 8.768], [6.918, 2.271, 5.133]], "Y": [[9.176, 0.965, 10.14], [0.491, 9.396, 5.862], [5.693, 7.475, 5.969], [7.534, 9.844, 4.081]]}}, "structure_relaxed_by_dft": {"cubic_cell_side_angstrom": 10.617, "positions_angstrom": {"O": [[4.534, 7.453, 1.771], [5.877, 3.316, 4.528], [1.309, 3.406, 7.865], [5.678, 8.914, 3.661], [5.233, 5.124, 2.837], [7.942, 1.668, 3.998], [7.596, 8.734, 5.88], [0.605, 1.371, 10.373], [7.252, 2.546, 8.957], [6.224, 0.807, 5.466], [1.403, 7.353, 4.672], [4.113, 5.166, 0.588], [5.939, 7.187, 8.138], [7.599, 2.966, 6.406], [4.794, 9.269, 9.483], [3.798, 6.759, 5.474], [1.043, 1.201, 6.497], [1.836, 2.755, 4.475], [8.453, 1.831, 1.375], [2.73, 5.094, 9.104], [0.18, 5.695, 8.708], [8.431, 4.844, 8.235], [0.256, 7.114, 2.42], [8.992, 7.434, 7.676], [6.853, 8.164, 10.552], [5.15, 1.381, 7.706], [2.647, 3.011, 0.195], [9.201, 9.488, 10.229], [8.981, 6.763, 10.203], [9.508, 9.991, 7.137], [2.173, 1.084, 1.937], [3.055, 9.281, 2.902], [9.68, 9.058, 4.073], [0.564, 5.026, 3.936], [7.216, 9.463, 8.369], [1.784, 5.643, 6.656], [1.921, 8.291, 6.925], [0.541, 9.667, 2.07], [8.685, 8.375, 1.83], [3.122, 0.455, 10.264], [2.65, 5.905, 2.676], [7.722, 4.043, 2.922], [5.68, 1.066, 10.252], [1.542, 0.132, 4.303], [6.816, 5.854, 4.811], [10.108, 2.809, 3.158], [4.819, 9.479, 6.507], [4.961, 10.051, 1.406], [4.781, 3.43, 9.321], [3.619, 1.133, 5.663], [10.295, 3.321, 5.757], [9.556, 2.353, 8.027]], "Si": [[1.86, 10.338, 2.714], [10.115, 8.526, 2.605], [1.5, 5.013, 8.09], [6.45, 4.703, 3.8], [0.389, 3.502, 4.294], [5.659, 2.119, 9.038], [8.187, 3.301, 7.859], [3.558, 4.15, 10.116], [4.605, 10.482, 10.51], [4.59, 8.893, 2.477], [2.123, 1.368, 5.227], [0.251, 2.541, 7.057], [2.36, 7.038, 6.031], [1.289, 6.345, 3.391], [8.449, 8.205, 0.186], [8.54, 2.645, 2.733], [4.896, 0.404, 6.422], [6.128, 8.429, 9.096], [4.131, 5.913, 2.001], [8.332, 8.92, 7.322], [2.074, 1.499, 0.339], [9.268, 6.206, 8.706], [6.887, 2.257, 5.145]], "Y": [[9.187, 0.965, 10.138], [0.466, 9.349, 5.88], [5.708, 7.427, 5.975], [7.534, 9.843, 4.102]]}}, "run_times": ["a learned potential's quench at 7 K/ps in LAMMPS, 4 melts to a run, 4 runs (398 to 400 atoms): 2,795 to 5,536 s each on 4 vCPUs (AMD EPYC, Intel Xeon).", "a learned potential's quench of 6 small cells in LAMMPS (79 atoms): 281 s on 4 vCPUs (AMD EPYC).", "r²SCAN relaxation, 6 runs (79 atoms): 19 to 45 s each on 16 vCPUs (AMD EPYC).", "r²SCAN single point, 6 runs (79 atoms): 5 to 10 s each on 16 vCPUs (AMD EPYC, Intel Xeon).", "HSE06 single point, 6 runs (79 atoms): 10 to 21 s each on 16 vCPUs (AMD EPYC, Intel Xeon)."]}